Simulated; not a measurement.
{"formula": "Sr7NbSi2N9", "space_group": "P2_1/m", "property": "effective masses", "method": {"name": "r²SCAN without spin–orbit coupling or phonons, as the bare bands' conductivity masses, averaged over each edge's carriers at 300 K", "program": "The DFT code and BoltzTraP2 26.3.1", "known_error": "In our tests against HSE06 with spin–orbit coupling, r²SCAN's mean masses were 8% off for the electrons of 12 semiconductors and 13% off for the holes of nine, which were mostly too light."}, "notes": ["A carrier's mass is the harmonic mean over directions.", "The distance to the next band is the least at one k-point, among the states within 0.1 eV of the edge.", "The remaining notes are on the crystal's structure and ground state.", "The gap in r²SCAN is typically 20 to 30% too narrow, by our tests."], "values": {"electron_mass_mₑ": 0.71, "electron_masses_by_direction_mₑ": {"along b": 0.38, "at 10° from [10−1]": 0.84, "at 24° from the normal to the bc plane": 2.4}, "electron_density_of_states_mass_mₑ": 0.89, "effective_density_of_conduction_states_at_300_K_per_cm3": 2.1e+19, "conduction_bottom_at": "Γ", "distance_to_the_next_conduction_band_eV": 0.25, "hole_mass_mₑ": 1.0, "hole_masses_by_direction_mₑ": {"along b": 0.66, "at 2° from [10−1]": 0.8, "at 20° from [101]": 7.8}, "hole_density_of_states_mass_mₑ": 1.5, "effective_density_of_valence_states_at_300_K_per_cm3": 4.7e+19, "valence_top_at": "Γ", "distance_to_the_next_valence_band_eV": 0.17}, "structure": {"cell": {"a": 6.382, "b": 10.314, "c": 9.473, "beta": 90.46}, "sites": [["Sr", "2e", 0.1007, 0.25, 0.205], ["Sr", "4f", 0.0721, 0.5824, 0.1676], ["Sr", "4f", 0.2486, 0.0796, 0.5068], ["Sr", "4f", 0.431, 0.5521, 0.8312], ["Nb", "2e", 0.7163, 0.25, 0.438], ["Si", "2e", 0.3265, 0.25, 0.9334], ["Si", "2e", 0.5402, 0.25, 0.7193], ["N", "2e", 0.2608, 0.25, 0.7461], ["N", "2e", 0.4577, 0.25, 0.3376], ["N", "2e", 0.6067, 0.25, 0.9045], ["N", "4f", 0.1257, 0.605, 0.6521], ["N", "4f", 0.2357, 0.1066, 0.0127], ["N", "4f", 0.3682, 0.616, 0.3709]], "relaxed_in": "r²SCAN", "starting_structure": "a guess, made by putting other elements into another crystal's structure, and relaxing or resizing it with learned potentials"}, "ground_state": {"method": "r²SCAN", "program": "dft", "energy_above_hull_meV_per_atom": 0, "magnetic_order": "none"}, "run_times": {"this_property": ["r²SCAN single point with band energies, 6 runs (38 atoms, 16 k-points): from 19 s (bands at 32 k-points) to 90 s (bands at 320 k-points) on 16 vCPUs (AMD EPYC), summing to 5.3 min.", "BoltzTraP2, band interpolation and Boltzmann transport (38 atoms, 7 bands, 631 irreducible k-points): 12 s on 4 vCPUs (AMD EPYC).", "Together these used 85 vCPU-minutes."]}}